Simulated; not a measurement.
{"material": "P4/mmm BaNb₄O₆(001) on P4₂/mnm MgF₂(100)", "family": "metals on semiconductors and insulators", "design": {"substrate": "MgF2", "film": "BaNb4O6", "fit": 1}, "method": "One abrupt interface between two stoichiometric slabs in vacuum, at 0 K, with the film strained to the substrate. Indices are on the axes of each space group's standard setting. Each crystal was relaxed beforehand in r²SCAN+rVV10 in VASP. The learned potential PET-MAD ranked its faces and endings, and with D3 chose the arrangement, and but for magnetic metals and some other magnets set the film's thinning and inner displacements and each slab's far face, which DFT holds as they are. r²SCAN+rVV10 in our DFT code (PAW, 480 eV, dipole correction) relaxed up to 6 Å on each side of the interface, and the same atoms of each slab alone, for up to three pairs of endings. The values are those of the pair with the highest work of separation less the cost of its two cuts, which is the potential's less what the bare slabs gain in DFT. Band edges are those of the unstrained bulk crystals in HSE06, plus any spin–orbit shift from r²SCAN in VASP, lined up by the atoms' potentials in each slab's middle, and followed to the interface along any field there.", "check_against_measurements": {"summary": "The barriers were compared with published measurements on 249 pairs, whatever face was measured and with a pair's two barriers related by its measured gap, and were 0.45 eV off for electrons and 0.53 for holes (root mean square), with the largest misses on wide gaps. Their differences between two substrates under one metal beat predicting none, though for electrons only narrowly without the gaps of over 5 eV, but those between two metals on one substrate didn't: they were 0.44 eV off against 0.38, though 70% of those measured at 0.2 eV or more had the right sign. The works were compared with those of 62 pairs, mostly from liquid drops on ceramics or glass and then raised by 28% (the median by which the solid metals' calculated surface energies exceed their liquids' measured surface tensions), and were 0.76 J/m² too high on average, most of all on nitrides, SiC and diamond, and their differences were worse than predicting none (1.04 against 0.54 J/m²). The dipole is unchecked. Where two metals' barriers were calculated to differ by 0.65 eV or more, the measured difference was typically a third of that, so a ranking of metals is the calculation's, and may not hold in real contacts. The 25 electron barriers that were calculated at 0.6 eV or less, with 1.5 eV or more for holes, were 0.5 eV too low on average. About a fifth of the library was added after this comparison: most of its magnets, ordered alloys and semimetals, every crystal of over 24 atoms, and those with Pr, Nd or a noble gas. Eleven electron barriers with those metals, seven of them Cr's, were then 0.77 eV off, or 0.43 without Cr on BN, which was 2.2 eV too low. Three more were stopped unfinished.", "properties": {"electron barrier": {"bar": "missed, with an error in a change of substrate of 0.63 eV, against a bar of 0.40 and 1.31 for predicting no change", "least_change_taken_as_resolved": "0.65 eV"}, "hole barrier": {"bar": "missed, with an error in a change of substrate of 0.80 eV, against a bar of 0.40 and 1.71 for predicting no change", "least_change_taken_as_resolved": "0.8 eV"}}, "failed": {"a barrier's change between two metals on one substrate": "an error of 0.44 eV, against a bar of 0.40 and 0.38 for predicting no change", "work of separation": "an error in a change of 1.04 J/m², against a bar of 0.45 and 0.54 for predicting no change"}}, "known_limit": "Against measurements of liquid metals on crystals with a gap, this method's works of separation did worse than predicting no change. They are those of ideal, clean faces, and can be many times the measured ones, above all on diamond, SiC and nitrides.", "warnings": ["Nothing tests how far the two crystals would react in time, or whether this interface could be grown. Other faces, endings or oxygen contents can give very different values."], "caution": "Some of these results are doubtful; see the notes after them.", "substrate": {"formula": "MgF2", "space_group": "P4_2/mnm", "lattice_lengths_A": [4.586, 4.586, 3.027], "face": "(100)", "cells_in_the_ending": 1, "outer_planes_before_relaxing": "F, Mg at 0.9 Å, F at 1.8 Å, F at 2.3 Å", "on_the_relaxed_bare_face": "each element's outermost atom lies at a depth of 0.0 Å for F and 1.0 Å for Mg", "hse06_gap_eV": 9.63, "r2scan_rvv10_gap_without_spin_orbit_coupling_eV": 8.14, "spin_orbit_coupling_included": false, "bare_ionisation_energy_eV": 11.62, "bare_electron_affinity_eV": 1.98}, "film": {"formula": "BaNb4O6", "space_group": "P4/mmm", "lattice_lengths_A": [4.181, 4.181, 8.195], "face": "(001)", "cells_in_the_ending": 1, "outer_planes_before_relaxing": "BaO, NbO₂ at 2.0 Å", "on_the_relaxed_bare_face": "each element's outermost atom lies at a depth of 0.0 Å for O, 0.2 Å for Ba and 2.0 Å for Nb", "note": "The lattice lengths are the unstrained crystal's, and the bare levels the strained film's.", "bare_work_function_eV": 1.39}, "fit": "3 cells of BaNb₄O₆(001) on 4 of MgF₂(100), with [110] along [001], in 55.5 Å² and 162 atoms; the film is strained by +3.4% and +2.4% in the plane and −2.0% along its normal", "values": {"electron_barrier_eV": 2.11, "hole_barrier_eV": 7.52, "work_of_separation_J_per_m2": 0.66, "shortest_distance_across_A": 1.99, "interface_dipole_eV": -2.71}, "standard_errors": {"electron_barrier_eV": 0.27, "hole_barrier_eV": 0.27, "interface_dipole_eV": 0.76, "shortest_distance_across_A": 0.07}, "definitions": {"electron_barrier_eV": "The substrate's conduction edge less the Fermi level.", "hole_barrier_eV": "The Fermi level less the substrate's valence edge.", "work_of_separation_J_per_m2": "The energy to part the interface into two relaxed slabs, with the film still strained.", "shortest_distance_across_A": "The shortest distance between an atom of the substrate and one of the film.", "interface_dipole_eV": "How far joining raises the film's levels against the substrate's, from where a common vacuum level puts them.", "standard_errors": "Rough allowances for tied endings, a field in a slab, charge in r²SCAN's bands or a semimetal's gap on the k-mesh. They aren't statistical, and leave out the method's own error."}, "search": ["the learned potential PET-MAD, with D3's dispersion, relaxed 32 placings of 2 pairs of endings, and has a work of separation of 0.70 J/m² for this one", "MgF₂ ends, before relaxing and in one cell of its face, in F, Mg at 0.9 Å, F at 1.8 Å, F at 2.3 Å", "BaNb₄O₆ ends, before relaxing and in one cell of its face, in BaO, NbO₂ at 2.0 Å"], "other_endings": ["in the same DFT with BaNb₄O₆ ending in NbO₂, Nb₂O at 2.1 Å, which ranks 0.01 J/m² behind: electron barrier 2.65 eV, hole barrier 6.98 eV, dipole −1.20 eV and work of separation 0.66 J/m², with a bare work function of 3.44 eV for BaNb₄O₆ and Nb–F nearest across (its joined cell's furthest atom, of F, moved 0.56 Å)", "another pair of endings ties with the first, in this ranking or in the potential's alone, so its values could have come first"], "bonding": "shortest distance across 1.99 Å (O–Mg, the film's atom first); contacts within 1.17 times their covalent radii and 0.7 Å of both atoms' shortest: O–Mg 3.6 per nm² at 1.99–2.05 Å, Ba–F 10.8 per nm² at 2.75–2.80 Å, Ba–Mg 3.6 per nm² at 3.23–3.37 Å", "structure": {"cell_A": [[-6.053, 0.0, 0.0], [-3.027, -9.173, 0.0], [0.0, 0.0, 48.0]], "symbols": "F Mg F F Mg F F Mg F F Mg F F Mg F F Mg F F Mg F F Mg F F Mg F F Mg F F Mg F F Mg F F Mg F F Mg F F Mg F F Mg F F Mg F F Mg F F Mg F F Mg F F Mg F F Mg F F Mg F F Mg F F Mg F F Mg F F Mg F F Mg F F Mg F F Mg F F Mg F F Mg F O O Nb Nb Nb O Nb O O Ba O O O Nb Nb Nb O Nb O O Ba O O O Nb Nb Nb O Nb O O Ba O O O Nb Nb Nb O Nb O O Ba O O O Nb Nb Nb O Nb O O Ba O O O Nb Nb Nb O Nb O O Ba O", "substrate_atoms": 96, "positions_from_the_learned_potential_A": [[-6.05, -2.95, 6.65], [-4.54, -2.35, 7.64], [-6.05, -1.28, 8.48], [-4.54, -3.63, 9.1], [-6.05, -4.58, 9.97], [-4.54, -0.93, 10.86], [-6.05, -3.21, 11.38], [-4.54, -2.29, 12.28], [-6.05, -1.39, 13.19], [-4.54, -3.68, 13.67], [-6.05, -4.59, 14.58], [-4.54, -0.9, 15.48], [-6.05, -3.2, 15.97], [-4.54, -2.29, 16.87], [-6.05, -1.39, 17.78], [-4.54, -3.68, 18.26], [-6.05, -4.59, 19.16], [-4.53, -0.88, 20.12], [-6.05, -3.23, 20.6], [-4.53, -2.3, 21.42], [-6.05, -1.42, 22.36], [-4.52, -3.6, 22.92], [-6.05, -4.5, 23.8], [-4.63, -0.69, 24.81], [-3.03, -2.95, 6.65], [-1.51, -2.35, 7.64], [-3.03, -1.28, 8.48], [-1.51, -3.63, 9.1], [-3.03, -4.58, 9.97], [-1.51, -0.93, 10.86], [-3.03, -3.21, 11.38], [-1.51, -2.29, 12.28], [-3.03, -1.39, 13.19], [-1.51, -3.68, 13.67], [-3.03, -4.59, 14.58], [-1.51, -0.9, 15.48], [-3.03, -3.2, 15.97], [-1.51, -2.29, 16.87], [-3.03, -1.39, 17.78], [-1.51, -3.68, 18.26], [-3.03, -4.59, 19.16], [-1.52, -0.88, 20.12], [-3.02, -3.22, 20.59], [-1.52, -2.3, 21.42], [-3.03, -1.4, 22.43], [-1.54, -3.6, 22.92], [-3.03, -4.63, 23.78], [-1.42, -0.7, 24.81], [-6.05, -7.53, 6.65], [-4.54, -6.94, 7.64], [-6.05, -5.86, 8.48], [-4.54, -8.22, 9.1], [-6.05, -9.17, 9.97], [-4.54, -5.51, 10.86], [-6.05, -7.8, 11.38], [-4.54, -6.88, 12.28], [-6.05, -5.97, 13.19], [-4.54, -8.27, 13.67], [-3.03, 0.0, 14.58], [-4.54, -5.49, 15.48], [-6.05, -7.78, 15.97], [-4.54, -6.88, 16.87], [-6.05, -5.97, 17.78], [-4.54, -8.27, 18.26], [-3.03, 0.0, 19.16], [-4.54, -5.47, 20.15], [-6.05, -7.8, 20.63], [-4.55, -6.88, 21.48], [-6.05, -5.95, 22.49], [-4.58, -8.19, 23.0], [-3.03, -0.14, 23.87], [-4.55, -4.98, 24.95], [-3.03, -7.53, 6.65], [-7.57, -6.94, 7.64], [-3.03, -5.86, 8.48], [-7.57, -8.22, 9.1], [-3.03, -9.17, 9.97], [-7.57, -5.51, 10.86], [-3.03, -7.8, 11.38], [-7.57, -6.88, 12.28], [-3.03, -5.97, 13.19], [-7.57, -8.27, 13.67], [0.0, 0.0, 14.58], [-7.57, -5.49, 15.48], [-3.03, -7.78, 15.97], [-7.57, -6.88, 16.87], [-3.03, -5.97, 17.78], [-7.57, -8.27, 18.26], [0.0, 0.0, 19.16], [-7.57, -5.47, 20.15], [-3.02, -7.82, 20.66], [-7.55, -6.88, 21.48], [-3.03, -6.02, 22.49], [-7.52, -8.19, 23.0], [-6.05, -0.05, 23.66], [-7.56, -4.98, 24.95], [-7.57, -4.8, 41.35], [-7.56, -7.86, 41.34], [-3.02, -6.32, 41.21], [-7.56, -4.8, 39.31], [-7.56, -7.86, 39.31], [-6.05, -6.33, 39.24], [-3.02, -6.33, 37.31], [-7.56, -4.8, 37.19], [-7.56, -7.86, 37.19], [-6.05, -6.33, 35.28], [-3.03, -6.33, 35.29], [-7.57, -4.8, 33.36], [-7.56, -7.86, 33.36], [-3.02, -6.33, 33.24], [-7.55, -4.78, 31.27], [-7.57, -7.85, 31.28], [-6.05, -6.33, 31.26], [-3.02, -6.35, 29.25], [-7.57, -4.81, 29.17], [-7.56, -7.86, 29.17], [-6.04, -6.22, 27.33], [-3.05, -6.38, 27.32], [-4.54, -7.86, 41.35], [-1.51, -1.74, 41.34], [-3.02, -0.21, 41.21], [-4.54, -7.86, 39.31], [-1.51, -1.75, 39.31], [-6.05, -0.22, 39.24], [-3.02, -0.21, 37.31], [-4.54, -7.86, 37.19], [-1.51, -1.74, 37.19], [-6.05, -0.21, 35.28], [-3.03, -0.22, 35.29], [-4.54, -7.86, 33.36], [-1.51, -1.74, 33.36], [-3.02, -0.21, 33.24], [-4.53, -7.85, 31.28], [-1.51, -1.75, 31.27], [-6.05, -0.22, 31.25], [-3.03, -0.2, 29.24], [-4.55, -7.86, 29.18], [-1.51, -1.74, 29.17], [-6.08, -0.27, 27.34], [-3.0, -0.19, 27.32], [-4.54, -1.75, 41.35], [-4.54, -4.8, 41.34], [-6.04, -3.27, 41.21], [-4.54, -1.74, 39.31], [-4.53, -4.8, 39.31], [-3.02, -3.27, 39.24], [-6.05, -3.27, 37.31], [-4.54, -1.74, 37.19], [-4.54, -4.8, 37.19], [-3.02, -3.27, 35.28], [-6.05, -3.28, 35.29], [-4.54, -1.74, 33.36], [-4.53, -4.8, 33.36], [-6.05, -3.27, 33.24], [-4.54, -1.74, 31.27], [-4.55, -4.8, 31.27], [-3.03, -3.27, 31.25], [-6.05, -3.26, 29.27], [-4.54, -1.75, 29.16], [-4.53, -4.79, 29.16], [-2.98, -3.31, 27.38], [-6.11, -3.28, 27.3]], "relaxed_positions_A": [[-6.05, -2.95, 6.65], [-4.54, -2.35, 7.64], [-6.05, -1.28, 8.48], [-4.54, -3.63, 9.1], [-6.05, -4.58, 9.97], [-4.54, -0.93, 10.86], [-6.05, -3.21, 11.38], [-4.54, -2.29, 12.28], [-6.05, -1.39, 13.19], [-4.54, -3.68, 13.67], [-6.05, -4.59, 14.58], [-4.54, -0.9, 15.48], [-6.05, -3.2, 15.97], [-4.54, -2.29, 16.87], [-6.05, -1.39, 17.78], [-4.54, -3.68, 18.26], [-6.05, -4.59, 19.16], [-4.52, -0.93, 19.99], [-6.05, -3.21, 20.53], [-4.51, -2.26, 21.39], [-6.05, -1.27, 22.06], [-4.55, -3.41, 22.92], [-6.05, -3.42, 24.47], [-4.76, -1.21, 24.47], [-3.03, -2.95, 6.65], [-1.51, -2.35, 7.64], [-3.03, -1.28, 8.48], [-1.51, -3.63, 9.1], [-3.03, -4.58, 9.97], [-1.51, -0.93, 10.86], [-3.03, -3.21, 11.38], [-1.51, -2.29, 12.28], [-3.03, -1.39, 13.19], [-1.51, -3.68, 13.67], [-3.03, -4.59, 14.58], [-1.51, -0.9, 15.48], [-3.03, -3.2, 15.97], [-1.51, -2.29, 16.87], [-3.03, -1.39, 17.78], [-1.51, -3.68, 18.26], [-3.03, -4.59, 19.16], [-1.53, -0.93, 19.99], [-3.03, -3.23, 20.58], [-1.54, -2.26, 21.39], [-3.03, -1.24, 22.33], [-1.51, -3.41, 22.92], [-3.03, -4.52, 23.61], [-1.3, -1.21, 24.47], [-6.05, -7.53, 6.65], [-4.54, -6.94, 7.64], [-6.05, -5.86, 8.48], [-4.54, -8.22, 9.1], [-6.05, -9.17, 9.97], [-4.54, -5.51, 10.86], [-6.05, -7.8, 11.38], [-4.54, -6.88, 12.28], [-6.05, -5.97, 13.19], [-4.54, -8.27, 13.67], [-3.03, 0.0, 14.58], [-4.54, -5.49, 15.48], [-6.05, -7.78, 15.97], [-4.54, -6.88, 16.87], [-6.05, -5.97, 17.78], [-4.54, -8.27, 18.26], [-3.03, 0.0, 19.16], [-4.53, -5.53, 20.09], [-6.05, -7.86, 20.65], [-4.59, -6.87, 21.59], [-6.05, -5.97, 22.44], [-4.57, -8.15, 23.24], [-3.03, -0.21, 24.22], [-4.48, -4.67, 24.91], [-3.03, -7.53, 6.65], [-7.57, -6.94, 7.64], [-3.03, -5.86, 8.48], [-7.57, -8.22, 9.1], [-3.03, -9.17, 9.97], [-7.57, -5.51, 10.86], [-3.03, -7.8, 11.38], [-7.57, -6.88, 12.28], [-3.03, -5.97, 13.19], [-7.57, -8.27, 13.67], [0.0, 0.0, 14.58], [-7.57, -5.49, 15.48], [-3.03, -7.78, 15.97], [-7.57, -6.88, 16.87], [-3.03, -5.97, 17.78], [-7.57, -8.27, 18.26], [0.0, 0.0, 19.16], [-7.58, -5.53, 20.09], [-3.03, -7.89, 20.76], [-7.51, -6.87, 21.59], [-3.03, -5.98, 22.43], [-7.53, -8.15, 23.24], [-6.05, -0.1, 23.47], [-7.62, -4.67, 24.91], [-7.57, -4.68, 40.52], [-7.57, -7.73, 40.52], [-3.02, -6.2, 40.39], [-7.57, -4.68, 38.49], [-7.56, -7.74, 38.49], [-6.05, -6.21, 38.41], [-3.03, -6.21, 36.48], [-7.57, -4.68, 36.37], [-7.57, -7.74, 36.37], [-6.05, -6.21, 34.46], [-3.03, -6.21, 34.46], [-7.57, -4.68, 32.53], [-7.56, -7.74, 32.53], [-3.03, -6.21, 32.42], [-7.55, -4.66, 30.45], [-7.55, -7.75, 30.46], [-6.05, -6.21, 30.44], [-3.03, -6.24, 28.4], [-7.57, -4.69, 28.32], [-7.54, -7.74, 28.38], [-6.05, -6.3, 26.48], [-3.03, -6.52, 26.52], [-4.54, -7.74, 40.52], [-1.51, -1.62, 40.52], [-3.02, -0.09, 40.39], [-4.54, -7.74, 38.49], [-1.51, -1.63, 38.49], [-6.05, -0.1, 38.41], [-3.03, -0.09, 36.48], [-4.54, -7.74, 36.37], [-1.51, -1.62, 36.37], [-6.05, -0.09, 34.46], [-3.03, -0.1, 34.46], [-4.54, -7.74, 32.53], [-1.51, -1.62, 32.53], [-3.03, -0.09, 32.42], [-4.55, -7.76, 30.46], [-1.52, -1.62, 30.44], [-6.05, -0.1, 30.43], [-3.03, -0.05, 28.45], [-4.56, -7.74, 28.38], [-1.53, -1.61, 28.35], [-6.05, -0.11, 26.7], [-3.03, 0.13, 26.25], [-4.54, -1.63, 40.52], [-4.54, -4.68, 40.52], [-6.05, -3.14, 40.39], [-4.54, -1.62, 38.49], [-4.54, -4.68, 38.49], [-3.03, -3.15, 38.41], [-6.05, -3.15, 36.48], [-4.54, -1.62, 36.37], [-4.54, -4.68, 36.37], [-3.03, -3.15, 34.46], [-6.06, -3.15, 34.46], [-4.54, -1.62, 32.53], [-4.54, -4.68, 32.53], [-6.05, -3.15, 32.42], [-4.54, -1.62, 30.44], [-4.56, -4.67, 30.45], [-3.03, -3.15, 30.42], [-6.05, -3.16, 28.43], [-4.53, -1.61, 28.35], [-4.54, -4.69, 28.32], [-3.03, -3.11, 26.68], [-6.05, -3.0, 26.41]], "largest_force_eV_per_A": 0.078}, "notes_on_the_results": {"warnings": ["The joined cell has rearranged, moving an atom of Mg in MgF₂ by 1.4 Å, and another search could end elsewhere."]}, "run_times": ["structure search with the learned potential PET-MAD and D3 (162 atoms): 327 s on 16 vCPUs (AMD EPYC).", "r²SCAN+rVV10 potentials and edges of a bulk crystal in our DFT code (6 atoms): 3 s on 16 vCPUs (AMD EPYC).", "HSE06 band edges of a bulk crystal in our DFT code (6 atoms): 5 s on 16 vCPUs (Intel Xeon).", "r²SCAN+rVV10 relaxation of a slab in our DFT code, 6 runs (66 to 162 atoms): 64 to 1,664 s each on 16 vCPUs (AMD EPYC, Intel Xeon).", "r²SCAN+rVV10 single point of a slab in our DFT code, 5 runs (66 to 162 atoms): 56 to 441 s each on 16 vCPUs (AMD EPYC, Intel Xeon)."]}